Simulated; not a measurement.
{"material": "Pnnm Zr₂Se(010) on P6₃/mmc MoTe₂(0001)", "family": "metals on semiconductors and insulators", "design": {"substrate": "MoTe2", "film": "Zr2Se", "fit": 1}, "method": "One abrupt interface between two stoichiometric slabs in vacuum, at 0 K, with the film strained to the substrate. Indices are on the axes of each space group's standard setting. Each crystal was relaxed beforehand in r²SCAN+rVV10 in VASP. The learned potential PET-MAD ranked its faces and endings, and with D3 chose the arrangement, and but for magnetic metals and some other magnets set the film's thinning and inner displacements and each slab's far face, which DFT holds as they are. r²SCAN+rVV10 in our DFT code (PAW, 480 eV, dipole correction) relaxed up to 6 Å on each side of the interface, and the same atoms of each slab alone, for up to three pairs of endings. The values are those of the pair with the highest work of separation less the cost of its two cuts, which is the potential's less what the bare slabs gain in DFT. Band edges are those of the unstrained bulk crystals in HSE06, plus any spin–orbit shift from r²SCAN in VASP, lined up by the atoms' potentials in each slab's middle, and followed to the interface along any field there.", "check_against_measurements": {"summary": "The barriers were compared with published measurements on 249 pairs, whatever face was measured and with a pair's two barriers related by its measured gap, and were 0.45 eV off for electrons and 0.53 for holes (root mean square), with the largest misses on wide gaps. Their differences between two substrates under one metal beat predicting none, though for electrons only narrowly without the gaps of over 5 eV, but those between two metals on one substrate didn't: they were 0.44 eV off against 0.38, though 70% of those measured at 0.2 eV or more had the right sign. The works were compared with those of 62 pairs, mostly from liquid drops on ceramics or glass and then raised by 28% (the median by which the solid metals' calculated surface energies exceed their liquids' measured surface tensions), and were 0.76 J/m² too high on average, most of all on nitrides, SiC and diamond, and their differences were worse than predicting none (1.04 against 0.54 J/m²). The dipole is unchecked. Where two metals' barriers were calculated to differ by 0.65 eV or more, the measured difference was typically a third of that, so a ranking of metals is the calculation's, and may not hold in real contacts. The 25 electron barriers that were calculated at 0.6 eV or less, with 1.5 eV or more for holes, were 0.5 eV too low on average. About a fifth of the library was added after this comparison: most of its magnets, ordered alloys and semimetals, every crystal of over 24 atoms, and those with Pr, Nd or a noble gas. Eleven electron barriers with those metals, seven of them Cr's, were then 0.77 eV off, or 0.43 without Cr on BN, which was 2.2 eV too low. Three more were stopped unfinished.", "properties": {"electron barrier": {"bar": "missed, with an error in a change of substrate of 0.63 eV, against a bar of 0.40 and 1.31 for predicting no change", "least_change_taken_as_resolved": "0.65 eV"}, "hole barrier": {"bar": "missed, with an error in a change of substrate of 0.80 eV, against a bar of 0.40 and 1.71 for predicting no change", "least_change_taken_as_resolved": "0.8 eV"}}, "failed": {"a barrier's change between two metals on one substrate": "an error of 0.44 eV, against a bar of 0.40 and 0.38 for predicting no change", "work of separation": "an error in a change of 1.04 J/m², against a bar of 0.45 and 0.54 for predicting no change"}}, "known_limit": "Against measurements of liquid metals on crystals with a gap, this method's works of separation did worse than predicting no change. They are those of ideal, clean faces, and can be many times the measured ones, above all on diamond, SiC and nitrides.", "warnings": ["Only those faces of Zr₂Se that have small cells were tried, so it may have one of lower energy.", "Nothing tests how far the two crystals would react in time, or whether this interface could be grown. Other faces, endings or oxygen contents can give very different values."], "substrate": {"formula": "MoTe2", "space_group": "P6_3/mmc", "lattice_lengths_A": [3.546, 3.546, 14.239], "face": "(0001)", "cells_in_the_ending": 1, "outer_planes_before_relaxing": "Te, Mo at 1.8 Å", "on_the_relaxed_bare_face": "each element's outermost atom lies at a depth of 0.0 Å for Te and 1.8 Å for Mo", "hse06_gap_eV": 1.21, "r2scan_rvv10_gap_without_spin_orbit_coupling_eV": 0.9, "spin_orbit_coupling_included": true, "bare_ionisation_energy_eV": 5.14, "bare_electron_affinity_eV": 3.93}, "film": {"formula": "Zr2Se", "space_group": "Pnnm", "lattice_lengths_A": [12.661, 15.819, 3.618], "face": "(010)", "cells_in_the_ending": 1, "outer_planes_before_relaxing": "ZrSe, Zr₂ at 0.7 Å, ZrSe at 1.4 Å, Se at 2.3 Å", "on_the_relaxed_bare_face": "each element's outermost atom lies at a depth of 0.0 Å for Se and 0.1 Å for Zr", "note": "The lattice lengths are the unstrained crystal's, and the bare levels the strained film's.", "bare_work_function_eV": 3.88}, "fit": "1 cell of Zr₂Se(010) on 4 of MoTe₂(0001), with [001] along [11-20], in 43.6 Å² and 84 atoms; the film is strained by −2.0% and −3.0% in the plane and +2.3% along its normal", "values": {"electron_barrier_eV": 0.29, "hole_barrier_eV": 0.91, "work_of_separation_J_per_m2": 1.06, "shortest_distance_across_A": 2.94, "interface_dipole_eV": -0.35}, "standard_errors": {}, "definitions": {"electron_barrier_eV": "The substrate's conduction edge less the Fermi level.", "hole_barrier_eV": "The Fermi level less the substrate's valence edge.", "work_of_separation_J_per_m2": "The energy to part the interface into two relaxed slabs, with the film still strained.", "shortest_distance_across_A": "The shortest distance between an atom of the substrate and one of the film.", "interface_dipole_eV": "How far joining raises the film's levels against the substrate's, from where a common vacuum level puts them."}, "search": ["the learned potential PET-MAD, with D3's dispersion, relaxed 48 placings of 3 pairs of endings, and has a work of separation of 1.32 J/m² for this one", "MoTe₂ ends, before relaxing and in one cell of its face, in Te, Mo at 1.8 Å", "Zr₂Se ends, before relaxing and in one cell of its face, in ZrSe, Zr₂ at 0.7 Å, ZrSe at 1.4 Å, Se at 2.3 Å"], "other_endings": ["in the same DFT with Zr₂Se ending in Se, Zr at 0.6 Å, Zr₂Se at 1.1 Å, Zr at 2.0 Å, which ranks 0.32 J/m² behind: electron barrier 0.30 eV, hole barrier 0.91 eV, dipole −0.46 eV and work of separation 0.74 J/m², with a bare work function of 3.77 eV for Zr₂Se and Zr–Te nearest across (its joined cell's furthest atom, of Te, moved 0.26 Å)", "in the same DFT with Zr₂Se ending in Se, Zr at 0.6 Å, Zr at 1.4 Å, Se at 2.2 Å (the cut goes through a plane of Zr₂, and leaves it partly filled, with Zr), which ranks 0.71 J/m² behind: electron barrier 0.20 eV, hole barrier 1.01 eV, dipole −0.47 eV and work of separation 0.35 J/m², with a bare work function of 3.66 eV for Zr₂Se and Zr–Te nearest across (its joined cell's furthest atom, of Se, moved 0.33 Å)"], "bonding": "shortest distance across 2.94 Å (Zr–Te, the film's atom first); contacts within 1.17 times their covalent radii and 0.7 Å of both atoms' shortest: Zr–Te 13.8 per nm² at 2.94–3.52 Å", "structure": {"cell_A": [[3.546, 0.0, 0.0], [0.0, 12.283, 0.0], [0.0, 0.0, 56.0]], "symbols": "Te Mo Te Te Mo Te Te Mo Te Te Mo Te Te Mo Te Te Mo Te Te Mo Te Te Mo Te Te Mo Te Te Mo Te Te Mo Te Te Mo Te Te Mo Te Te Mo Te Te Mo Te Te Mo Te Se Zr Zr Se Zr Zr Zr Zr Se Zr Zr Se Zr Se Zr Zr Se Zr Se Zr Zr Se Zr Zr Zr Zr Se Zr Zr Se Zr Se Zr Zr Se Zr", "substrate_atoms": 48, "positions_from_the_learned_potential_A": [[1.77, 1.02, 6.85], [3.54, 2.05, 8.64], [1.77, 1.02, 10.44], [0.0, 2.05, 13.91], [1.77, 1.02, 15.71], [0.0, 2.05, 17.5], [1.77, 1.02, 21.03], [0.0, 2.05, 22.83], [1.77, 1.02, 24.62], [0.01, 2.0, 27.98], [1.79, 1.18, 29.88], [0.01, 2.14, 31.73], [3.54, 4.09, 6.85], [1.77, 5.12, 8.64], [3.54, 4.09, 10.44], [1.77, 5.12, 13.91], [3.55, 4.09, 15.71], [1.77, 5.12, 17.5], [3.55, 4.09, 21.03], [1.77, 5.12, 22.83], [3.55, 4.09, 24.62], [1.79, 5.21, 28.05], [0.01, 4.01, 29.75], [1.79, 5.09, 31.45], [1.77, 7.17, 6.85], [3.54, 8.19, 8.64], [1.77, 7.16, 10.44], [0.0, 8.19, 13.91], [1.77, 7.17, 15.71], [0.0, 8.19, 17.5], [1.77, 7.17, 21.03], [0.0, 8.19, 22.83], [1.77, 7.17, 24.62], [0.01, 8.22, 28.07], [1.78, 7.31, 29.89], [0.01, 8.16, 31.93], [3.54, 10.24, 6.85], [1.77, 11.26, 8.64], [3.54, 10.24, 10.44], [1.77, 11.26, 13.91], [3.55, 10.24, 15.71], [1.77, 11.26, 17.5], [3.55, 10.24, 21.03], [1.77, 11.26, 22.83], [3.55, 10.24, 24.62], [1.79, 11.23, 28.25], [0.01, 10.08, 30.0], [1.79, 11.38, 31.68], [1.79, 2.79, 49.15], [1.79, 0.25, 48.36], [0.01, 7.76, 47.98], [1.78, 9.82, 48.08], [1.79, 5.18, 47.92], [0.02, 2.39, 47.07], [0.02, 11.02, 46.31], [1.79, 8.27, 45.54], [1.79, 3.72, 45.46], [0.02, 5.75, 45.47], [1.79, 1.0, 44.89], [1.79, 10.63, 44.26], [0.02, 3.08, 43.48], [0.02, 7.72, 43.4], [1.79, 5.76, 42.77], [0.02, 11.9, 42.64], [1.79, 1.58, 42.0], [1.79, 9.23, 41.93], [0.02, 4.5, 41.12], [0.02, 7.14, 40.48], [1.79, 11.91, 39.95], [0.02, 9.87, 39.92], [0.02, 2.12, 39.9], [1.79, 4.93, 39.11], [1.79, 8.57, 38.21], [0.01, 11.34, 37.41], [0.01, 3.59, 37.49], [1.79, 1.56, 37.37], [0.02, 6.33, 36.95], [0.01, 8.99, 36.1], [1.79, 4.17, 35.51], [1.79, 11.93, 35.29], [0.01, 1.61, 34.61], [1.79, 7.66, 34.53], [0.01, 5.67, 34.21], [0.01, 10.45, 33.8]], "relaxed_positions_A": [[1.77, 1.02, 6.85], [3.54, 2.05, 8.64], [1.77, 1.02, 10.44], [0.0, 2.05, 13.91], [1.77, 1.02, 15.71], [0.0, 2.05, 17.5], [1.77, 1.02, 21.03], [0.0, 2.05, 22.83], [1.77, 1.02, 24.62], [0.01, 2.02, 28.04], [1.78, 1.07, 29.87], [0.01, 2.1, 31.71], [3.54, 4.09, 6.85], [1.77, 5.12, 8.64], [3.54, 4.09, 10.44], [1.77, 5.12, 13.91], [3.55, 4.09, 15.71], [1.77, 5.12, 17.5], [3.55, 4.09, 21.03], [1.77, 5.12, 22.83], [3.55, 4.09, 24.62], [1.78, 5.17, 28.04], [0.01, 4.08, 29.8], [1.78, 5.06, 31.55], [1.77, 7.17, 6.85], [3.54, 8.19, 8.64], [1.77, 7.16, 10.44], [0.0, 8.19, 13.91], [1.77, 7.17, 15.71], [0.0, 8.19, 17.5], [1.77, 7.17, 21.03], [0.0, 8.19, 22.83], [1.77, 7.17, 24.62], [0.01, 8.23, 28.14], [1.78, 7.21, 29.91], [0.01, 8.19, 31.78], [3.54, 10.24, 6.85], [1.77, 11.26, 8.64], [3.54, 10.24, 10.44], [1.77, 11.26, 13.91], [3.55, 10.24, 15.71], [1.77, 11.26, 17.5], [3.55, 10.24, 21.03], [1.77, 11.26, 22.83], [3.55, 10.24, 24.62], [1.78, 11.24, 28.18], [0.01, 10.23, 29.99], [1.78, 11.39, 31.79], [1.78, 2.79, 49.28], [1.78, 0.26, 48.5], [0.0, 7.77, 48.11], [1.78, 9.82, 48.22], [1.78, 5.19, 48.06], [0.01, 2.4, 47.2], [0.01, 11.03, 46.44], [1.78, 8.27, 45.67], [1.79, 3.73, 45.59], [0.01, 5.75, 45.6], [1.78, 1.0, 45.02], [1.78, 10.64, 44.39], [0.01, 3.09, 43.61], [0.01, 7.73, 43.53], [1.78, 5.77, 42.9], [0.01, 11.91, 42.77], [1.78, 1.59, 42.13], [1.78, 9.24, 42.06], [0.01, 4.5, 41.25], [0.01, 7.15, 40.61], [1.78, 11.92, 40.08], [0.01, 9.88, 40.05], [0.01, 2.12, 40.03], [1.78, 4.92, 39.23], [1.78, 8.59, 38.38], [0.01, 11.34, 37.56], [0.01, 3.6, 37.61], [1.78, 1.56, 37.43], [0.01, 6.32, 37.07], [0.01, 8.98, 36.3], [1.78, 4.05, 35.55], [1.78, 11.86, 35.41], [0.01, 1.51, 34.6], [1.78, 7.64, 34.76], [0.01, 5.65, 34.35], [0.01, 10.33, 33.92]], "largest_force_eV_per_A": 0.065}, "run_times": ["structure search with the learned potential PET-MAD and D3 (84 atoms): 143 s on 16 vCPUs (AMD EPYC).", "r²SCAN+rVV10 potentials and edges of a bulk crystal in our DFT code (6 atoms): 4 s on 16 vCPUs (AMD EPYC).", "HSE06 band edges of a bulk crystal in our DFT code (6 atoms): 31 s on 16 vCPUs (Intel Xeon).", "r²SCAN+rVV10 relaxation of a slab in our DFT code, 7 runs (36 to 84 atoms): 59 to 892 s each on 16 vCPUs (AMD EPYC, Intel Xeon).", "r²SCAN+rVV10 single point of a slab in our DFT code, 7 runs (36 to 84 atoms): 62 to 586 s each on 16 vCPUs (AMD EPYC, Intel Xeon)."]}